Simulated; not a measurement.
{"material": "amorphous Ge₂₁As₇Te₇₂", "family": "chalcogenide glasses", "design": {"Ge": 21, "As": 7, "Sb": 0, "Si": 0, "Ga": 0, "chalcogens": {"Te": 100}}, "nominal_atomic_percent": {"Ge": 21, "As": 7, "Te": 72.0}, "method": "One small cell of this glass, which a learned potential quenched from the melt. r²SCAN-D3 in the DFT code relaxed the atoms without spin, in a cell whose volume the potential had set, and HSE06 was run on the result. A gap lies between a cell's highest filled and lowest empty levels at Γ. The gap without tail states leaves about four orbitals per hundred atoms out of each band. The formation energy is from the elements' crystals, with no correction. The quench is many orders of magnitude faster than any real melt's, and the glass has no hydrogen or pores, so a deposited film may be denser or lighter. This composition may crystallise or unmix when it is really melted. In tests r²SCAN-D3 lowered the potential's resting cells by 20 to 75 meV/atom, so the potential's structures are approximate.", "check_against_measurements": "None of these values has been checked against measurements.", "atoms_in_the_cell": {"As": 6, "Ge": 17, "Te": 59}, "shows_crystalline_order": false, "formation_energy_ev_per_atom": 0.072, "r2scan_gap_ev": 0.603, "r2scan_gap_without_tail_states_ev": 0.971, "hse06_gap_ev": 0.907, "hse06_gap_without_tail_states_ev": 1.314, "relaxation": {"converged": true, "steps": 16, "energy_change_ev": -2.863, "largest_force_left_ev_per_angstrom": 0.045}, "structure_from_the_learned_potential": {"cubic_cell_side_angstrom": 14.222, "positions_angstrom": {"As": [[11.725, 7.601, 7.844], [8.429, 1.657, 9.51], [3.188, 4.898, 2.214], [2.737, 8.342, 1.053], [9.534, 4.68, 7.096], [2.64, 10.764, 1.82]], "Ge": [[10.681, 12.346, 12.293], [7.567, 12.086, 1.353], [4.349, 13.583, 13.487], [12.064, 0.557, 9.864], [9.147, 10.42, 4.852], [6.392, 4.297, 7.037], [5.281, 7.87, 7.922], [6.566, 8.397, 11.831], [6.397, 2.77, 12.474], [1.569, 0.616, 2.486], [3.106, 13.852, 9.682], [0.888, 5.428, 3.059], [4.201, 5.682, 11.625], [12.515, 6.689, 5.651], [3.763, 11.704, 7.266], [6.242, 12.6, 4.443], [8.866, 5.738, 13.292]], "Te": [[2.225, 0.039, 12.142], [4.49, 8.756, 10.234], [3.977, 7.25, 3.082], [7.155, 10.788, 12.791], [11.271, 6.795, 1.42], [0.269, 7.549, 1.604], [11.42, 5.2, 8.896], [0.785, 5.952, 5.633], [9.347, 14.053, 13.837], [1.699, 6.406, 12.392], [5.541, 6.888, 13.683], [11.529, 10.506, 5.965], [5.821, 10.568, 2.869], [13.351, 0.313, 5.655], [10.133, 0.445, 3.857], [11.06, 4.664, 4.914], [1.427, 10.788, 4.205], [3.993, 9.333, 6.169], [3.925, 13.432, 5.274], [5.326, 12.505, 9.22], [5.696, 1.694, 7.192], [3.942, 3.318, 12.952], [11.477, 5.397, 13.243], [7.167, 3.89, 10.204], [0.512, 2.841, 10.956], [1.369, 1.815, 4.866], [1.472, 12.259, 8.38], [0.573, 5.526, 10.067], [11.161, 10.113, 13.55], [0.709, 2.254, 0.599], [13.915, 12.814, 3.15], [6.492, 0.175, 12.109], [13.007, 13.439, 11.872], [0.472, 11.415, 0.398], [9.726, 10.851, 2.294], [11.475, 0.147, 1.44], [8.693, 7.233, 10.978], [3.356, 2.038, 8.572], [10.983, 13.045, 8.232], [7.418, 0.343, 3.05], [4.14, 0.193, 1.747], [4.163, 3.38, 4.121], [12.274, 8.698, 3.964], [1.161, 10.034, 12.243], [14.09, 8.369, 8.653], [8.124, 7.971, 4.881], [4.376, 10.967, 13.283], [8.505, 7.292, 1.184], [12.861, 9.268, 11.301], [9.285, 11.915, 10.113], [13.9, 1.766, 8.483], [9.494, 2.056, 7.108], [7.917, 7.931, 7.651], [7.981, 3.424, 0.159], [10.521, 2.34, 10.973], [7.774, 12.021, 6.428], [4.156, 5.553, 7.685], [13.32, 3.6, 2.407], [6.655, 4.63, 4.386]]}}, "structure_relaxed_by_dft": {"cubic_cell_side_angstrom": 14.222, "positions_angstrom": {"As": [[11.613, 7.481, 7.622], [8.49, 1.57, 9.439], [3.326, 5.009, 2.267], [3.088, 8.419, 1.397], [9.658, 4.661, 6.871], [3.419, 10.862, 2.074]], "Ge": [[10.65, 12.221, 12.691], [7.602, 12.336, 1.553], [4.167, 13.506, 13.428], [11.891, 0.591, 10.261], [9.224, 10.489, 5.03], [6.748, 4.139, 6.657], [5.491, 7.915, 7.862], [6.582, 8.294, 11.936], [5.968, 2.854, 12.134], [1.416, 0.534, 2.162], [2.988, 14.182, 9.666], [0.994, 5.438, 3.053], [3.918, 5.89, 11.416], [12.484, 6.737, 5.431], [3.654, 11.797, 7.563], [6.255, 12.688, 4.591], [8.762, 5.665, 13.516]], "Te": [[2.038, 14.112, 12.097], [4.726, 8.815, 10.168], [4.221, 7.224, 3.391], [7.247, 10.503, 13.222], [11.315, 6.98, 1.421], [0.493, 7.624, 1.696], [11.66, 5.057, 8.602], [0.713, 5.816, 5.637], [9.407, 13.983, 0.043], [1.229, 6.546, 12.028], [5.241, 6.813, 13.569], [11.62, 10.597, 6.082], [5.792, 10.46, 3.238], [13.289, 13.982, 5.29], [10.92, 0.597, 4.114], [10.886, 4.869, 4.493], [1.861, 11.234, 4.252], [3.706, 9.405, 6.543], [4.043, 13.694, 5.587], [5.128, 12.694, 9.523], [5.569, 1.45, 7.125], [3.533, 3.505, 12.841], [11.279, 5.022, 13.638], [6.845, 3.619, 9.678], [1.021, 2.971, 10.714], [1.045, 1.568, 4.59], [1.306, 12.749, 8.231], [0.608, 5.831, 9.316], [11.263, 9.907, 13.811], [0.619, 2.34, 0.366], [0.049, 12.397, 2.375], [6.322, 0.221, 12.281], [12.921, 13.322, 12.1], [0.892, 11.012, 0.037], [9.758, 11.148, 2.586], [11.701, 0.618, 1.426], [8.685, 6.974, 11.218], [3.224, 2.386, 8.725], [10.679, 13.15, 8.667], [7.329, 0.345, 3.173], [3.987, 0.163, 1.683], [4.207, 3.343, 4.095], [12.703, 8.985, 4.069], [0.937, 9.329, 11.646], [13.964, 8.397, 8.352], [8.389, 8.01, 5.043], [4.429, 10.864, 13.359], [8.481, 7.246, 1.37], [12.379, 9.083, 11.411], [9.057, 11.949, 10.613], [13.647, 1.695, 8.727], [9.641, 2.047, 7.092], [8.104, 7.995, 7.784], [7.497, 3.468, 14.153], [10.209, 2.285, 11.29], [7.758, 11.996, 6.581], [4.521, 5.693, 7.012], [13.351, 3.808, 2.154], [6.85, 4.088, 3.912]]}}, "run_times": ["a learned potential's quench at 0.5 K/ps in LAMMPS, 4 melts to a run, 4 runs (400 atoms): 6,680 to 6,703 s each on 4 vCPUs (AMD EPYC).", "a learned potential's quench of 6 small cells in LAMMPS (81 atoms): 239 s on 4 vCPUs (AMD EPYC).", "r²SCAN-D3 relaxation, 6 runs (78 to 82 atoms): 247 to 525 s each on 16 vCPUs (AMD EPYC, Intel Xeon).", "r²SCAN-D3 single point, 6 runs (78 to 82 atoms): 10 to 41 s each on 16 vCPUs (AMD EPYC, Intel Xeon).", "HSE06 single point, 6 runs (78 to 82 atoms): 28 to 47 s each on 16 vCPUs (AMD EPYC)."]}